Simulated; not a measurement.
{"property": "how strain changes a point defect's energies", "host": "monoclinic ZrO2", "formula": "ZrO2", "defect": "Al on a site of Zr", "symbol": "Al_Zr", "method": "Plane-wave PAW DFT, in a supercell of 144 sites with one k-point away from Γ, Gaussian smearing of 0.01 eV and no symmetry, at 0 K and without vibrations, dispersion or spin–orbit coupling. Each charge starts from its own lowest site, structure and spin, which a search of many sites, rebonded shapes and random moves had found in r²SCAN and HSE06, without strain and with an older build. HSE06 relaxed the atoms to 0.005 eV/Å without strain, and to 0.01 at each strain of the series. DD-r²SCAN and r²SCAN each moved the atoms again, without strain. Each method has its own lattice and elastic constants, and its cutoff's middle is 510 eV in HSE06, 570 eV in DD-r²SCAN and 570 eV in r²SCAN. DD-r²SCAN is a dielectric-dependent global hybrid on r²SCAN, whose 20.6% of exact exchange is the inverse of r²SCAN's optical permittivity. Each relaxed cell was searched for lower electronic states. A strained one starts from the unstrained structure and magnetic order, so another form may come lower under strain. Dipoles come from the stress less the perfect supercell's, averaged over the defect's own symmetry. Charged formation energies have Kumagai and Oba's correction, with r²SCAN's static permittivity and its slope in the strain. Their dipoles take the band edge's own slope, in place of the program's estimated offset.", "known_error": "Against measurements, and as a share of their mean size, HSE06 missed the volumes of 12 dopants in Si, Ge, GaAs and diamond by 20% on average, the pressure shifts of 16 levels in Si, Ge, GaAs and InP by 19%, and the traceless dipoles of 6 defects in Si and diamond by 26%, with every clear sign right. Most of those levels' shifts are largely the band's own. No other host was checked, and so no oxide or nitride.", "definitions": "Strain and stress are positive in tension. The conventional cell's a lies along x and its b in the plane of x and y, and tensors are listed as xx, yy, zz, yz, xz and xy. The elastic dipole is minus the formation energy's slope in the strain, with the atoms' chemical potentials fixed. The relaxation volume is that energy's slope in the pressure, where 1 Å³ is 6.24 meV/GPa. It's the crystal's change of volume at a fixed number of sites. An atom's listed neighbours are only its nearest, and may leave out bonds that are over about a tenth longer. A charged defect's values depend on where its electrons go, and have the Fermi level tied to the valence band's top unless they name the conduction band. Where a strain splits either edge, dipoles and slopes take its mean, while the series takes the highest valence state and the lowest conduction one. Under biaxial strain the crystal is a film on the named plane with a free face, and under uniaxial stress a bar along the named direction with free sides, both by linear elasticity. The values hold only for the printed form and its copies under the host's symmetry. Any form on an unlike site or along an unlike bond wasn't strained, though it can lie close in energy and have slopes of the other sign.", "notes": ["By the search it can also take the charge 0 and +1, at which it wasn't strained."], "host_crystal": {"space_group": "P2_1/c", "a_b_c_Å": {"HSE06": [5.15, 5.197, 5.323], "DD-r²SCAN": [5.135, 5.199, 5.305], "r²SCAN": [5.153, 5.225, 5.33]}, "β_in_HSE06_degrees": 99.6, "volume_per_atom_Å3": {"HSE06": 11.71, "DD-r²SCAN": 11.65, "r²SCAN": 11.8}, "bulk_modulus_GPa": {"HSE06": 203, "DD-r²SCAN": 185, "r²SCAN": 176}, "elastic_constants_in_HSE06_GPa": {"C11": 344, "C12": 177, "C13": 107, "C15": 45, "C22": 393, "C23": 170, "C25": -6, "C33": 293, "C35": 1, "C44": 87, "C46": -10, "C55": 92, "C66": 130}, "band_gap_eV": {"HSE06": 5.3, "DD-r²SCAN": 6.02, "r²SCAN": 4.15}, "gap_under_pressure_meV_per_GPa": {"HSE06": -3.6, "DD-r²SCAN": 1.9, "r²SCAN": 0.8}, "dipole_to_add_per_unit_charge_for_the_conduction_band_in_HSE06_eV": [0.1, 3.7, -3.5, 0.0, -2.1, 0.0]}, "states": [{"charge": -1, "net_spin_μB": 0, "structure_in_HSE06": {"point_group_within_0.1_Å": "1", "in_words": "One Al has 6 O at 1.86 to 2.15 Å, and lies 0.25 Å from a site of Zr, which in the perfect crystal has 7 neighbours at a mean 2.15 Å. The host's other largest moves are O by 0.33 Å.", "nearest_atoms_Å": ["Al 0.00 0.00 0.00", "O -1.53 1.04 -0.14", "O -0.63 -0.71 -1.68", "O -0.94 -1.45 0.90", "O 0.78 1.19 1.49", "O 1.59 -1.10 -0.67", "O 1.19 1.46 -1.05", "O 1.44 -1.32 2.04"]}, "Bader_charges_and_volumes_in_HSE06": "Al +2.59 e and 3.6 Å³; the perfect host's O -1.36 e and 12.7 Å³; the perfect host's Zr +2.73 e and 9.8 Å³", "elastic_dipole_eV": {"HSE06": [-4.8, -12.7, -5.1, -1.1, 1.7, -4.0], "DD-r²SCAN": [-4.2, -14.2, -3.2, -1.1, 1.5, -4.2], "r²SCAN": [-3.8, -13.5, -2.9, -1.0, 1.5, -4.1]}, "relaxation_volume_Å3": {"HSE06": -5.0, "DD-r²SCAN": -3.5, "r²SCAN": -3.6}, "relaxation_volume_with_the_Fermi_level_at_the_conduction_band_Å3": {"HSE06": -4.4, "DD-r²SCAN": -3.9, "r²SCAN": -3.7}, "slopes_of_the_formation_energy": {"meV_per_%_of_biaxial_strain": {"(0 0 1)": {"HSE06": 134, "DD-r²SCAN": 157, "r²SCAN": 149}}, "meV_per_%_of_strain_under_uniaxial_stress": {"[1 0 0]": {"HSE06": 0, "DD-r²SCAN": -14, "r²SCAN": -12}}}}], "agreement_of_the_methods": "Each of the defect's volumes and slopes has 3 methods. Of the 4 that aren't close to zero, they agree on every sign, and their range is a median 22% of the largest size.", "series_in_HSE06": {"hydrostatic_pressure": {"volume_change_%": [-1.5, 0.0, 1.5], "pressure_GPa": [2.91, 0.0, -3.05], "band_gap_eV": [5.294, 5.296, 5.311], "charge_-1": {"change_in_formation_energy_meV": [-83, 0, 97], "mean_distance_from_Al_to_its_5_nearest_O_Å": [1.969, 1.969, 1.965]}}, "biaxial_strain_on_(0 0 1)": {"strain_%": [-2.0, -1.0, 0.0, 1.0, 2.0], "stress_GPa": [-8.19, -4.09, 0.0, 3.97, 7.74], "volume_change_per_unit_strain": 1.05, "band_gap_eV": [5.553, 5.396, 5.296, 5.226, 5.17], "rise_of_the_valence_top_beyond_its_mean_slope_meV": [-42, -12, 0, -10, -36], "charge_-1": {"change_in_formation_energy_meV": [-269, -135, 0, 128, 236], "mean_distance_from_Al_to_its_5_nearest_O_Å": [1.947, 1.959, 1.969, 1.972, 1.967]}}, "uniaxial_stress_along_[1 0 0]": {"strain_%": [-1.0, 0.0, 1.0], "stress_GPa": [-2.3, 0.0, 2.43], "volume_change_per_unit_strain": 0.47, "band_gap_eV": [5.296, 5.296, 5.285], "charge_-1": {"change_in_formation_energy_meV": [3, 0, 3], "mean_distance_from_Al_to_its_5_nearest_O_Å": [1.968, 1.969, 1.97]}}}, "run_times": ["HSE06 relaxation and search for lower states of the perfect supercell, in the DFT code (144 atoms): 37 s on one H200.", "HSE06 relaxation and search for lower states, in the DFT code (144 atoms): 33 s on one H200.", "HSE06 relaxations and searches for lower states under strain of the perfect supercell, in the DFT code, 2 runs (144 atoms): 54 to 107 s each on one H100.", "HSE06 relaxations and searches for lower states under strain of the perfect supercell, in the DFT code (144 atoms): 51 s on one H200.", "HSE06 relaxations and searches for lower states under strain, in the DFT code (144 atoms): 185 s on one H200.", "DD-r²SCAN relaxation and search for lower states of the perfect supercell, in the DFT code (144 atoms): 49 s on one H200.", "DD-r²SCAN relaxation and search for lower states, in the DFT code (144 atoms): 48 s on one H200.", "r²SCAN relaxation and search for lower states of the perfect supercell, in the DFT code (144 atoms): 147 s on 8 vCPUs (AMD EPYC).", "r²SCAN relaxation and search for lower states, in the DFT code (144 atoms): 251 s on 8 vCPUs (AMD EPYC)."]}